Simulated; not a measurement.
{"material": "amorphous Ge₂₂Se₆₂.₄Te₁₅.₆", "family": "chalcogenide glasses", "design": {"Ge": 22, "As": 0, "Sb": 0, "Si": 0, "Ga": 0, "chalcogens": {"Se": 80, "Te": 20}}, "nominal_atomic_percent": {"Ge": 22, "Se": 62.4, "Te": 15.6}, "method": "One small cell of this glass, which a learned potential quenched from the melt. r²SCAN-D3 in the DFT code relaxed the atoms without spin, in a cell whose volume the potential had set, and HSE06 was run on the result. A gap lies between a cell's highest filled and lowest empty levels at Γ. The gap without tail states leaves about four orbitals per hundred atoms out of each band. The formation energy is from the elements' crystals, with no correction. The quench is many orders of magnitude faster than any real melt's, and the glass has no hydrogen or pores, so a deposited film may be denser or lighter. This composition may crystallise or unmix when it is really melted. In tests r²SCAN-D3 lowered the potential's resting cells by 20 to 75 meV/atom, so the potential's structures are approximate.", "check_against_measurements": "None of these values has been checked against measurements.", "atoms_in_the_cell": {"Ge": 18, "Se": 50, "Te": 12}, "shows_crystalline_order": false, "formation_energy_ev_per_atom": -0.096, "r2scan_gap_ev": 0.95, "r2scan_gap_without_tail_states_ev": 1.554, "hse06_gap_ev": 1.412, "hse06_gap_without_tail_states_ev": 2.069, "relaxation": {"converged": true, "steps": 23, "energy_change_ev": -2.689, "largest_force_left_ev_per_angstrom": 0.056}, "structure_from_the_learned_potential": {"cubic_cell_side_angstrom": 13.849, "positions_angstrom": {"Ge": [[2.798, 6.439, 5.746], [8.887, 7.917, 9.208], [5.11, 12.094, 9.179], [1.077, 5.176, 10.263], [9.401, 7.141, 6.908], [12.222, 7.285, 8.599], [7.399, 3.281, 0.438], [9.17, 4.32, 2.694], [7.069, 6.238, 12.178], [6.854, 10.739, 8.08], [3.629, 3.592, 7.744], [6.031, 1.215, 7.739], [4.484, 12.094, 12.648], [0.571, 11.38, 3.644], [8.667, 7.481, 3.948], [11.691, 11.102, 2.247], [7.3, 8.361, 0.528], [1.613, 5.016, 3.316]], "Se": [[4.241, 13.539, 7.514], [8.06, 0.337, 8.631], [6.315, 1.162, 0.581], [4.172, 5.896, 7.597], [6.684, 3.909, 12.132], [5.257, 2.816, 9.287], [2.579, 10.836, 2.486], [10.777, 7.111, 10.478], [11.403, 5.815, 6.941], [2.154, 8.72, 6.037], [7.582, 10.538, 13.448], [3.083, 5.509, 11.443], [1.751, 2.812, 2.413], [6.817, 6.946, 9.917], [9.373, 13.611, 2.0], [11.83, 2.618, 4.283], [8.784, 10.315, 9.394], [5.868, 13.262, 11.127], [7.249, 0.507, 2.65], [11.286, 10.666, 13.78], [13.068, 4.705, 11.728], [9.531, 2.999, 4.648], [3.963, 2.702, 5.52], [0.162, 6.359, 2.059], [5.785, 8.693, 7.477], [13.105, 12.99, 2.514], [0.193, 2.768, 12.677], [9.76, 3.141, 0.724], [0.708, 7.159, 8.996], [13.619, 0.243, 10.533], [9.78, 8.986, 5.417], [7.227, 11.674, 5.89], [1.087, 11.891, 5.918], [12.956, 9.526, 3.486], [10.413, 6.345, 2.796], [3.136, 10.813, 9.619], [12.534, 12.817, 8.872], [7.748, 6.017, 5.601], [9.578, 11.585, 3.218], [6.328, 2.389, 5.693], [6.842, 4.658, 2.284], [0.842, 5.101, 5.563], [12.89, 10.613, 9.703], [5.729, 11.422, 0.731], [8.976, 6.992, 13.395], [5.378, 7.332, 13.446], [12.093, 9.529, 7.753], [3.744, 6.047, 3.596], [6.914, 8.623, 2.848], [3.846, 9.986, 11.693]], "Te": [[2.561, 13.787, 13.465], [1.876, 6.327, 13.813], [13.292, 2.774, 1.295], [0.541, 12.252, 12.178], [4.459, 9.68, 5.521], [3.29, 13.255, 2.369], [1.281, 3.079, 8.716], [1.082, 0.586, 5.806], [9.07, 13.342, 6.459], [0.918, 8.79, 12.952], [12.161, 8.298, 13.702], [12.274, 1.08, 6.33]]}}, "structure_relaxed_by_dft": {"cubic_cell_side_angstrom": 13.849, "positions_angstrom": {"Ge": [[2.355, 6.452, 5.741], [8.709, 7.997, 9.245], [5.142, 12.32, 9.219], [0.859, 5.022, 10.368], [9.253, 7.151, 6.989], [12.09, 7.458, 8.705], [7.711, 3.258, 0.576], [9.415, 4.497, 2.848], [7.161, 6.158, 12.256], [6.589, 10.787, 7.935], [3.616, 3.722, 7.75], [6.036, 1.364, 7.413], [5.008, 12.047, 12.693], [0.622, 11.119, 3.63], [8.631, 7.585, 4.074], [11.855, 11.055, 2.042], [7.347, 8.26, 0.596], [1.469, 4.949, 3.193]], "Se": [[4.123, 13.819, 7.707], [8.166, 0.554, 8.076], [6.767, 1.099, 0.793], [3.757, 6.059, 7.623], [7.04, 3.797, 12.221], [5.641, 3.197, 8.87], [2.76, 10.599, 2.657], [10.656, 7.714, 10.594], [11.256, 5.879, 7.162], [1.926, 8.799, 6.171], [7.855, 10.298, 13.4], [2.709, 5.478, 11.762], [2.318, 2.941, 2.184], [6.819, 6.758, 9.986], [9.968, 0.027, 2.346], [11.96, 2.516, 4.459], [8.552, 10.365, 9.201], [6.238, 13.32, 11.1], [7.807, 0.671, 2.866], [11.425, 10.824, 13.474], [12.84, 4.318, 11.662], [9.882, 3.562, 4.987], [3.57, 2.688, 5.563], [13.642, 5.765, 1.832], [5.516, 8.716, 7.635], [13.412, 12.821, 2.36], [0.15, 2.389, 12.487], [10.09, 3.219, 0.969], [0.505, 7.098, 9.243], [12.225, 0.047, 10.842], [9.56, 9.085, 5.626], [6.761, 11.75, 5.742], [0.796, 11.747, 5.934], [12.97, 9.307, 3.184], [10.434, 6.66, 2.855], [3.189, 11.185, 9.991], [11.546, 12.526, 9.035], [7.672, 6.007, 5.612], [9.757, 11.569, 3.021], [5.868, 2.307, 5.242], [7.084, 4.641, 2.403], [0.624, 4.836, 5.44], [13.234, 10.811, 9.218], [6.236, 11.504, 0.806], [9.048, 6.885, 13.512], [5.435, 7.153, 13.575], [12.416, 9.499, 7.461], [3.373, 6.336, 3.585], [6.901, 8.659, 2.888], [4.453, 9.995, 11.583]], "Te": [[2.969, 13.465, 13.479], [1.471, 6.826, 13.682], [0.168, 2.126, 1.124], [13.319, 12.282, 12.483], [4.289, 9.405, 5.482], [3.526, 12.982, 2.268], [1.426, 2.929, 8.913], [0.654, 0.406, 6.108], [8.97, 13.016, 6.038], [1.446, 9.646, 12.746], [12.932, 8.248, 13.13], [11.851, 0.979, 6.58]]}}, "run_times": ["a learned potential's quench at 0.5 K/ps in LAMMPS, 4 melts to a run, 4 runs (399 to 401 atoms): 4,553 to 5,691 s each on 4 vCPUs (AMD EPYC, Intel Xeon).", "a learned potential's quench of 6 small cells in LAMMPS (82 atoms): 196 s on 4 vCPUs (AMD EPYC).", "r²SCAN-D3 relaxation, 6 runs (78 to 82 atoms): 207 to 621 s each on 16 vCPUs (AMD EPYC, Intel Xeon).", "r²SCAN-D3 single point, 6 runs (78 to 82 atoms): 10 to 16 s each on 16 vCPUs (AMD EPYC, Intel Xeon).", "HSE06 single point, 6 runs (78 to 82 atoms): 33 to 109 s each on 16 vCPUs (AMD EPYC, Intel Xeon)."]}